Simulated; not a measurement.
{"reaction": "SiF4 + SiF2 → SiF3SiF3", "what": "Insertion in the gas: SiF2 inserts into the Si–F bond.", "about": "One reaction of two uncharged molecules in the gas. The first is a precursor for atomic layer or chemical vapour deposition, a fragment of one or the product of its earlier exchanges, and the other a co-reactant, etchant, by-product or radical that it may meet. Such reactions run where doses overlap, and are only analogues of those on a surface. The reaction was listed by rule, so the same pair may react faster in another way, and its molecules may never have been made. Each is taken as a monomer, though some, such as BH3 and many of Al's, dimerise. Formulas show which atoms are joined, and no multiple bonds.", "method": {"program": "PySCF 2.15.1, in Gaussian basis sets with density fitting. Elements beyond Kr have scalar-relativistic core potentials, and lighter ones no relativity.", "search": "The learned potential OrbMol-v2 searched each molecule's shapes, conformers and spins. It sought the path from random guesses with the bonds half made, and by drawing the free molecules together, and followed each saddle down on both sides. Isomers of one complex are taken to interconvert freely.", "structures": "The lowest few forms of each molecule and the lowest path's saddles were relaxed in ωB97X-D3(BJ), in def2-TZVP with def2-SVP on C and H. So were that path's intermediates, and the reactants' complex and the deepest one where the potential binds them by over 34 kJ/mol, in one whole spin. That functional also gave the harmonic vibrations (by finite differences), the dipoles, the Mayer bond orders and the Hirshfeld charges, whose free atoms are spherical, spin-restricted Hartree–Fock ones.", "energies": "Single points on those structures in def2-TZVPD, with no counterpoise correction. ωB97M-V is the main method, and each molecule has the spin that is lowest in it. Open shells are unrestricted, and so is a singlet saddle, pair's complex or molecule with a partly filled d shell, where ωB97X-D3(BJ) finds that lower. Those states were tested for stability only in that functional, from which the others start. The d⁰ molecules of Cr, Ru and Os were tested too, unless a doubt says otherwise, but are taken as open shells only where all four functionals prefer that by 8 kJ/mol or more, since exact exchange favours it. Other singlet molecules are restricted and untested. r²SCAN has no exact exchange, and usually puts barriers too low. Spin–orbit coupling is left out, but for the levels of free O, OH and halogen atoms, which are from separate first-order PBE0 runs in our DFT code.", "CCSD(T)": "On restricted Hartree–Fock orbitals with a frozen core, in def2-TZVPP, plus MP2's change on going to def2-QZVPP. It isn't extrapolated to a complete basis. Transition metals' outer s and p shells, and the d shells of Ga to Br and In to I, are correlated in these valence bases with no counterpoise correction, which overbinds their saddles and complexes (by up to 26 kJ/mol, or 39%, in a few tests in MP2).", "thermal_terms": "Ideal gases at 1 bar, of rigid rotors with unscaled harmonic vibrations, each in one conformer. The entropy of modes under about 100 cm⁻¹ is damped by Grimme's formula. All the methods share these terms.", "rates": "Transition-state theory from the free reactants over each saddle, with Eckart's tunnelling. That is in series with their meeting, as hard spheres 5 Å across, and with the products' parting, by detailed balance with such a meeting (or for a single product, with its falling apart at kT/h). They're forward rates, in the limit of high pressure, with any complex in a steady state. An error of 10 kJ/mol changes one eightfold at 300 °C. The shared entropies' error can be tenfold too, and isn't in the spread."}, "known_errors": ["Against measurements on small molecules, ωB97M-V missed three of our five marks. Its reaction enthalpies are off by 7 kJ/mol on average (8%) in 27 cases with no transition metal, which passed, and by 20 (24%) in 14 with one, which missed. Its 16 rates of abstraction are off threefold on average, which passed. Its 12 other rates are off twentyfold, and their changes between like cases by 106%, which missed. The worst are its only two of transition metals: Ti(NMe2)4 with NH3 is ten million times too slow, for no known reason, and Fe(CO)4 with H2, which changes spin, 20,000 times too fast. Its 20 activation energies are off by 7 kJ/mol (42%), which missed. In that order CCSD(T), which lacks that Ti case, is off by 6%, 16%, elevenfold, eightfold and 21%. Four more cases have no calculated rate. Nearly all the rates are of silanes and germanes, and none is of Mo, W, Ru, Rh or Ir, nor of an exchange between centres, a silylation, an addition to an oxo or a transfer of O.", "In 47 random cases with a rate, most of them small, a separate search from other random starts gave one over ten times higher in 1 (2%), by 300,000 times, and over ten times lower in 2.", "DFT refines only the potential's lowest saddle for a stage, unless that fails. "], "molecules": {"SiF4": {"spin": "singlet", "reacting_bonds": ["Si–F 1.57 Å, order 1.20"], "charges_e": ["Si +0.69"], "dipole_D": 0.0, "symmetry_number": 12}, "SiF2": {"spin": "singlet", "dipole_D": 1.09, "symmetry_number": 2}, "SiF3SiF3": {"spin": "singlet", "reacting_bonds": ["Si–Si 2.32 Å, order 0.91", "Si–F 1.58 Å, order 1.18"], "charges_e": ["Si +0.52", "Si +0.52"], "dipole_D": 0.0, "symmetry_number": 6}}, "the_parted_bond_in_the_product": "Si–F 3.23 Å, order 0.00", "reaction_enthalpy_at_298_K_kJ_mol": {"ωB97M-V": -98.1, "PW6B95-D3(BJ)": -111.7, "PBE0-D3(BJ)": -127.4, "r²SCAN-D4": -131.7, "CCSD(T)": -110.0, "range": "33.6 kJ/mol, 29% of their mean size", "signs": "agree"}, "of_which_zero_point_kJ_mol": 6.7, "reaction_entropy_at_298_K_J_mol_K": -156.3, "ωB97M-V_reaction_free_energy_at_1_bar_kJ_mol": {"100 °C": -39.1, "200 °C": -22.7, "300 °C": -6.4, "400 °C": 9.8}, "paths": [{"whole_spin": "singlet", "tries": 192, "path": "The lowest found. A lower one may exist.", "stages": [{"saddle_between": "the reactants' complex and the product, by descents in DFT", "imaginary_mode_cm-1": "216i", "enthalpy_over_the_free_reactants_at_298_K_kJ_mol": {"ωB97M-V": 82.9, "PW6B95-D3(BJ)": 73.5, "PBE0-D3(BJ)": 66.8, "r²SCAN-D4": 57.8, "CCSD(T)": 92.5, "range": "34.7 kJ/mol, 46% of their mean size", "signs": "agree"}, "of_which_zero_point_kJ_mol": 2.5, "entropy_at_298_K_J_mol_K": -150.2, "parting": ["Si–F 1.79 Å, order 0.65"], "forming": ["Si–Si 2.40 Å, order 0.74", "Si–F 1.91 Å, order 0.49"], "charge_on_the_first_reactants_atoms_e": -0.1, "structure_Å": "F 0.00 0.00 0.00; Si -0.89 -1.39 0.70; F -2.46 -1.41 0.59; F -0.47 -2.29 -0.54; F -0.23 -2.17 1.91; F 0.69 1.39 2.21; Si -0.66 0.83 1.59; F -1.38 2.10 0.98"}]}], "rates": {"°C": [100, 200, 300, 400], "log10_rate_constant_cm3_per_molecule_and_s": {"ωB97M-V": [-25.9, -23.3, -21.6, -20.4], "PW6B95-D3(BJ)": [-24.6, -22.3, -20.8, -19.7], "PBE0-D3(BJ)": [-23.7, -21.6, -20.1, -19.1], "r²SCAN-D4": [-22.4, -20.6, -19.3, -18.4], "CCSD(T)": [-27.3, -24.4, -22.5, -21.1], "range": [4.9, 3.8, 3.2, 2.7]}, "ωB97M-V_log10_chance_per_collision": [-16.5, -13.9, -12.2, -11.0], "ωB97M-V_limited_at_300_°C_by": "a saddle", "ωB97M-V_tunnelling_factor_at_the_highest_saddle": [1.0, 1.0, 1.0, 1.0]}, "doubts": ["A single product has to lose its energy in collisions, so at a reactor's low pressure the rate can be far lower, or the product may fall apart in another way."], "run_times": ["search over shapes, conformers and spins, with the learned potential OrbMol-v2, 3 runs (3 to 8 atoms): 9 to 18 s each on 4 vCPUs (AMD EPYC, Intel Xeon).", "ωB97X-D3(BJ) relaxations and vibrations, and single points in four functionals, in PySCF, 2 runs (5 to 8 atoms): 58 to 501 s each on 8 vCPUs (AMD EPYC, Intel Xeon).", "ωB97X-D3(BJ) relaxations and vibrations, and single points in four functionals, in PySCF (3 atoms): 40 s on 4 vCPUs (AMD EPYC).", "search for a reaction's path, with the learned potential OrbMol-v2, 2 runs (8 atoms): 107 to 161 s each on 16 vCPUs (AMD EPYC).", "ωB97X-D3(BJ) saddle search and vibrations, and single points in four functionals, in PySCF (8 atoms): 1,177 s on 8 vCPUs (Intel Xeon).", "CCSD(T) in a triple-zeta basis, and MP2 in that and a quadruple-zeta one, in PySCF, 2 runs (8 atoms): 641 to 665 s each on 16 vCPUs (AMD EPYC).", "CCSD(T) in a triple-zeta basis, and MP2 in that and a quadruple-zeta one, in PySCF (5 atoms): 86 s on 8 vCPUs (AMD EPYC).", "CCSD(T) in a triple-zeta basis, and MP2 in that and a quadruple-zeta one, in PySCF (3 atoms): 43 s on 4 vCPUs (AMD EPYC)."]}